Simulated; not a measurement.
{"formula": "CaGa2Bi2", "space_group": "R-3m", "property": "orbital make-up of the electronic states", "method": {"name": "r²SCAN+rVV10, with Löwdin's projections of the states", "program": "our DFT code", "known_error": "In our tests on 61 crystals, our DFT code and VASP agreed within 0.05 eV on a centre and 1 point on a share nine times in ten, but another choice of orbitals often changes a share by 10 to 60% of itself, and typically moves a centre by 0.1 eV, or by 0.3 for an early metal's d and 0.7 for a metal's p."}, "notes": ["Our DFT code projects the states on free atoms' orbitals, made orthogonal by Löwdin's method, and our own script averages over energy, so counts and shares are approximate.", "A shell's centre is the mean energy of the middle 80% of its filled states, over all its element's atoms, and its marks are the means around their 10% and 90% points. Its count includes its share of the bonds, so a formally empty shell has one too.", "Energies are from the Fermi level, and states are counted down to −17 eV. A shell may have gaps between its marks, so its centre is a mean and needn't be a level. Weight in a distant band can pull a mark far out, and the centre too.", "Densities of states are of both spins, and are converged to about 5%, except beside narrow peaks and in dips. Those at the Fermi level are averaged over about 0.1 eV, so beside a steep edge they take in its tail.", "The rest of the states lies in shells that aren't named, such as most elements' outer s, or in no orbital, as between the atoms. Most metals' empty p shells aren't projected on, so their neighbours' counts and shares take in part of that weight.", "The empty d shell of Ca is projected on for the shares, and not for the counts.", "The d shell of Ca is wide enough to take in part of the neighbours' states, so its weight at the Fermi level can be too high.", "These states are calculated without spin–orbit coupling, which would split Bi 6p."], "structure": {"cell": {"a": 4.416, "c": 26.197}, "sites": [["Ca", "3a", 0, 0, 0], ["Ga", "6c", 0, 0, 0.4536], ["Bi", "6c", 0, 0, 0.2551]], "relaxed_in": "r²SCAN+rVV10", "starting_structure": "a guess, made by putting other elements into another crystal's structure, and relaxing or resizing it with learned potentials"}, "values": {"filled_shells": {"Ga 4s": {"electrons_per_atom": 1.2, "centre_eV": -6.87, "lower_mark_eV": -10.8, "upper_mark_eV": -3.5}, "Ga 4p": {"electrons_per_atom": 1.9, "centre_eV": null, "lower_mark_eV": null, "upper_mark_eV": -1.6}, "Bi 6s": {"electrons_per_atom": 1.6, "centre_eV": -11.52, "lower_mark_eV": -12.3, "upper_mark_eV": -8.0}, "Bi 6p": {"electrons_per_atom": 3.8, "centre_eV": -2.88, "lower_mark_eV": -6.2, "upper_mark_eV": -1.3}}, "states_at_the_fermi_level_per_eV_per_atom": 0.052, "mean_states_per_eV_per_atom_in_ranges_from_the_fermi_level": {"−1.5 to 0 eV": 0.21, "−0.3 to 0 eV": 0.046, "0 to 0.3 eV": 0.052, "0 to 1.5 eV": 0.42}, "shares_at_the_fermi_level_percent": {"Bi 6p": 40, "Ga 4s": 24, "Ca 3d": 10, "Ga 4p": 8, "Bi 6s": 4, "the rest": 14}, "states_at_the_fermi_level_per_eV_per_atom_of_its_element": {"Ca 3d": 0.026, "Ga 4s": 0.031, "Ga 4p": 0.011, "Bi 6s": 0.006, "Bi 6p": 0.052}}, "ground_state": {"method": "r²SCAN+rVV10", "program": "our DFT code", "energy_above_hull_meV_per_atom": 42, "magnetic_order": "none"}, "notes_on_the_results": {"notes": ["Part of Ga 4p lies far down, among the s bands, which pull its lower mark down to −11.3 eV, and can pull its centre too, which comes out at −4.11 eV, so neither is given as a value.", "Within 1.5 eV of the Fermi level the density of states, per eV and atom and averaged over about 0.1 eV, is highest (0.97) at +1.00 eV. It stays above half of that from +0.78 to +1.23 eV. Within 1.5 eV of the Fermi level it is lowest (0.044) at −0.15 eV.", "The remaining notes are on the crystal's structure and ground state.", "Spin–orbit coupling takes the ground state's density of states at the Fermi level from 0.05 to 0.07 per eV per atom."]}, "run_times": {"this_property": ["Our DFT code, r²SCAN+rVV10 single point with density of states, 2 runs (5 atoms, 8×8×8 k-mesh, 17×17×17 k-mesh for the density of states): 17 to 18 s each on 16 vCPUs (AMD EPYC).", "Of these, the runs added for the analysis of the shells (methods run: r²SCAN+rVV10) used 4.8 vCPU-minutes.", "Of these, the runs added for the analysis of the Fermi level (methods run: r²SCAN+rVV10) used 4.5 vCPU-minutes.", "A calculation may also rest on runs that weren't added for it."]}}